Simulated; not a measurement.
{"series": "Thermal ALD from [CuI]3 and AlH(CH3)2", "what_changes": "the film or its face", "about": "These values are gathered from the members' own records, and the series may have further members that aren't given here. A pair of members is compared in the methods that have both. The methods disagree on it if two put it in opposite orders, each by more than any stated margin, and it's otherwise too close to tell if one is within that margin. Signs are counted likewise. A percentage is null where the mean size is within the margin. Agreement between methods doesn't show that they're right.", "quantities": [{"quantity": "the lowest temperature at which the film grows, limited or not, in K", "methods_and_checks": ["Our own mean-field simulations of thermal ALD on one face of the film, every 25 °C from 50 to 650 °C, with rate constants from plane-wave DFT: rev-vdW-DF2's structures and vibrations, and each functional's single points. Doses are 10 Pa of the precursor for 2 s and 100 Pa of each co-reactant for 10 s. optB88-vdW is close kin to rev-vdW-DF2, and RPBE has no dispersion, which can give a molecule a false barrier to landing. The model has only the film's own surface and buries free carbon only where a quantity says so, so it can miss the decomposition that ends a real window. It assumes that by-products never return, so that an uphill cycle can run, that a dose of Si or B limits itself, and that just one layer of a compound film can react in a cycle, and mixes freely. It also assumes that H and a co-reactant's own species don't crowd the precursor's, though in DFT's layers they do. Many windows rest on that, so a note gives rev-vdW-DF2's value with shared crowding where it differs. Each cycle has its own list of steps, whose choice can change a carbon-bearing precursor's growth hundreds of times, and decide whether there is any. A full layer can jam, since a step's products need their whole size in it, which can give a false lack of growth. Growth can be very sensitive to those sizes: making one residue 7% smaller cut one cycle's a hundredfold, and giving fragments that differ only in H their own sizes, in place of one, moved some onsets by over 200 K, in several functionals alike. Growth counts as the film's where it's near its composition, the precursor doesn't go on depositing with its residues, and no one foreign solid stays favoured, with over one atom a nm² of its foreign elements on the face, through all the doses (in unlimited growth, the precursor's) of the last cycle, or of most of the last ones where they swing. One usually is after some dose, so a real film may be impure. Growth doesn't count as self-limited where a longer dose of the precursor, or of a co-reactant with Al or Zn, was found to raise the deposit steeply, to several layers. All four functionals put every checked deposition from a halide, a carbonyl or RuO4 too far uphill, by about half of its enthalpy's mean size, so a lack of growth, or etching, may be false even where they agree. This model missed our pass mark against published processes (70% of each outcome right, and temperatures within 50 K, better than guessing their median and 75% in order). So did an earlier version, whose cases guided its changes. It ran at its own doses, on flat faces, and is fitted to no case, but wasn't built blind to any. Growth counted, self-limited or not, at any temperature that the paper tried, unless one foreign solid stayed favoured. The figures are rev-vdW-DF2's. Its new cases are too few for a pass. Of 6 processes that grew the metal, it grew it in 3, but all of those are just old cases with one more dose. In 6 that grew an oxide or a nitride, it grew no metal, but nothing else either. For 7 precursors, its temperatures of decomposition were a mean 219 K from the published ones (42% of the absolute temperature; +162 K with its sign), or 120 K (23%; +40 K) if their carbon can become graphite, against 85 K for guessing their median. Many of the published ones are only upper bounds, and one is disputed. On the old cases, which are no test of the changes, it grew the metal in 19 of the 24 that did (RPBE in 4, and rev-vdW-DF2 in 2 if every adsorbate crowds every other), and wrongly in 3 of the 11 that didn't. It was off by 78 K (16%; +58 K) in 18 lowest reported temperatures of growth, against 47 K for guessing, and by 267 K (50%; +255 K) in 8 of decomposition, or 126 K (24%; +37 K) with graphite, against 86 K. Temperatures outside 50 to 650 °C count as those ends, and without graphite 9 of the 15 precursors didn't decompose below 650 °C. Most of the processes that grew the metal burn the ligands of Ru, Rh or Ir, and none confirms the model's growth from a chloride, or of a silicide or an aluminide. The model also missed our pass mark on published processes for Co, Cu, Ni, Pt, W and four nitrides, with no silicide or aluminide among them. They were listed beforehand, but the model was then changed after runs on closely related cycles, and a few weren't calculated. In rev-vdW-DF2 it grew the metal in 13 of 15 that did (7 if every adsorbate crowds every other, and 4 in RPBE), though two of those were only a Cu precursor's own decomposition. The count stayed at 13 until more of nitrogen's steps were added, which made it 14, but that came after these results had been seen, so the gain is no test. It grew the metal in just 2 of 12 more that had been set aside as poorer tests. It grew a conducting nitride in 2 of 10 that did, and only from 450 °C. Of 28 that gave an oxide, another nitride or nothing, it wrongly grew the conductor in 11 (4 with that crowding), and nothing in 14. With O₂ or O₃ as the only co-reactant, all 12 processes of Co, Cu, Ni and W really gave oxides, but it gave the metal in 7. It was off by a mean 122 K (23% of the absolute temperature; +89 K with its sign) in 11 lowest reported temperatures of growth, most of all on the nitrides, against 79 K for guessing their median. In 11 temperatures of decomposition, many only bounds and none on Cu or Ni, it was off by 264 K (51%; +264 K), or 135 K (26%; +84 K) with graphite, against 66 K. Those figures count as 650 °C the 2 that didn't grow below that, and the 7 that didn't decompose (1 with graphite)."], "members": [{"member": "η₂-CuAl(001)", "note": "None up to 923 K in r²SCAN+rVV10 and optB88-vdW. With shared crowding, 473 K. The cycles already deposit from 423 K in r²SCAN+rVV10 (solid CuI) and 373 K in optB88-vdW (solid CuI), and only the favouring of that solid keeps this from counting. How much of it would form wasn't calculated. For this halide the functionals may err downhill. rev-vdW-DF2's enthalpy of 1/4 [CuI]4(g) → Cu(s) + 1/2 I2(g) at 25 °C is 0.16 eV, 62% under ωB97M-V's 0.42 (which uses the metal's measured sublimation), and optB88-vdW's is near it. So their growth, above all by the precursor alone, may be false or begin too cold. Any metal from the precursor by itself grows at this compound face's rates, though it would soon cover the face, so such growth may be false. AlI3 leaves as fast as its vapour pressure in the model allows at 75 °C in optB88-vdW. That rate is an upper bound, and the pressure can be several powers of ten off, so any etching, onset or end of growth there is unsure. In rev-vdW-DF2 CuI's dose is over 10,000 times its vapour pressure at 50 to 175 °C, so it would probably just condense there. The model doesn't let it, so any growth there may be false. In rev-vdW-DF2 at 50 to 200 °C a dose converts or removes nearly all of the main solid in the one layer within reach, so with a deeper reach it might go on.", "rev-vdW-DF2": 348.0, "RPBE": 348.0}, {"member": "θ-CuAl₂(001)", "note": "None up to 923 K in r²SCAN+rVV10 and optB88-vdW. Perhaps lower in rev-vdW-DF2. With shared crowding, 348 K. The cycles already deposit from 373 K in optB88-vdW (solid CuI), and only the favouring of that solid keeps this from counting. How much of it would form wasn't calculated. For this halide the functionals may err downhill. rev-vdW-DF2's enthalpy of 1/4 [CuI]4(g) → Cu(s) + 1/2 I2(g) at 25 °C is 0.16 eV, 62% under ωB97M-V's 0.42 (which uses the metal's measured sublimation), and optB88-vdW's is near it. So their growth, above all by the precursor alone, may be false or begin too cold. Any metal from the precursor by itself grows at this compound face's rates, though it would soon cover the face, so such growth may be false. AlI3 leaves as fast as its vapour pressure in the model allows at 75 °C in optB88-vdW. That rate is an upper bound, and the pressure can be several powers of ten off, so any etching, onset or end of growth there is unsure. In rev-vdW-DF2 CuI's dose is over 10,000 times its vapour pressure at 50 to 175 °C, so it would probably just condense there. The model doesn't let it, so any growth there may be false. In rev-vdW-DF2 at 50 to 225 °C a dose converts or removes nearly all of the main solid in the one layer within reach, so with a deeper reach it might go on. Near or below the simulated amounts of Cu*, CH3*, CH* and I*, DFT's layers rebuild the face or react, so their saturation is unsure, and a real face may go on reacting.", "rev-vdW-DF2": 323.0, "RPBE": 398.0}, {"member": "θ-CuAl₂(101)", "note": "None up to 923 K in rev-vdW-DF2, r²SCAN+rVV10 and optB88-vdW. With shared crowding, 348 K. The cycles already deposit from 348 K in rev-vdW-DF2 (solid CuI), 323 K in r²SCAN+rVV10 (solid CuI) and 373 K in optB88-vdW (solid CuI), and only the favouring of that solid keeps this from counting. How much of it would form wasn't calculated. For this halide the functionals may err downhill. rev-vdW-DF2's enthalpy of 1/4 [CuI]4(g) → Cu(s) + 1/2 I2(g) at 25 °C is 0.16 eV, 62% under ωB97M-V's 0.42 (which uses the metal's measured sublimation), and optB88-vdW's is near it. So their growth, above all by the precursor alone, may be false or begin too cold. Any metal from the precursor by itself grows at this compound face's rates, though it would soon cover the face, so such growth may be false. AlI3 leaves as fast as its vapour pressure in the model allows at 50 °C in r²SCAN+rVV10; 75 °C in optB88-vdW. That rate is an upper bound, and the pressure can be several powers of ten off, so any etching, onset or end of growth there is unsure. In rev-vdW-DF2 CuI's dose is over 10,000 times its vapour pressure at 50 to 175 °C, so it would probably just condense there. The model doesn't let it, so any growth there may be false. In rev-vdW-DF2 at 50 to 175 °C a dose converts or removes nearly all of the main solid in the one layer within reach, so with a deeper reach it might go on. Near or below the simulated amounts of Cu* and I*, DFT's layers rebuild the face or react, so their saturation is unsure, and a real face may go on reacting.", "RPBE": 423.0}], "agreement": {"margin": 25.0, "RPBE against rev-vdW-DF2": {"on_each_member's_sign": {"agree": 2, "disagree": 0}, "on_each_pair's_order": {"agree": 0, "disagree": 0, "too_close_to_tell": 1}, "mean_difference": 37.5, "mean_absolute_difference_as_percent_of_the_mean_size": 11.2, "mean_absolute_difference_in_changes_between_members_as_percent_of_their_mean_size": null}}}, {"quantity": "the lowest temperature at which the precursor by itself goes on depositing its metal, or a carbide, nitride, oxide or phosphide of it, in K", "methods_and_checks": ["Our own mean-field simulations of thermal ALD on one face of the film, every 25 °C from 50 to 650 °C, with rate constants from plane-wave DFT: rev-vdW-DF2's structures and vibrations, and each functional's single points. Doses are 10 Pa of the precursor for 2 s and 100 Pa of each co-reactant for 10 s. optB88-vdW is close kin to rev-vdW-DF2, and RPBE has no dispersion, which can give a molecule a false barrier to landing. The model has only the film's own surface and buries free carbon only where a quantity says so, so it can miss the decomposition that ends a real window. It assumes that by-products never return, so that an uphill cycle can run, that a dose of Si or B limits itself, and that just one layer of a compound film can react in a cycle, and mixes freely. It also assumes that H and a co-reactant's own species don't crowd the precursor's, though in DFT's layers they do. Many windows rest on that, so a note gives rev-vdW-DF2's value with shared crowding where it differs. Each cycle has its own list of steps, whose choice can change a carbon-bearing precursor's growth hundreds of times, and decide whether there is any. A full layer can jam, since a step's products need their whole size in it, which can give a false lack of growth. Growth can be very sensitive to those sizes: making one residue 7% smaller cut one cycle's a hundredfold, and giving fragments that differ only in H their own sizes, in place of one, moved some onsets by over 200 K, in several functionals alike. Growth counts as the film's where it's near its composition, the precursor doesn't go on depositing with its residues, and no one foreign solid stays favoured, with over one atom a nm² of its foreign elements on the face, through all the doses (in unlimited growth, the precursor's) of the last cycle, or of most of the last ones where they swing. One usually is after some dose, so a real film may be impure. Growth doesn't count as self-limited where a longer dose of the precursor, or of a co-reactant with Al or Zn, was found to raise the deposit steeply, to several layers. All four functionals put every checked deposition from a halide, a carbonyl or RuO4 too far uphill, by about half of its enthalpy's mean size, so a lack of growth, or etching, may be false even where they agree. This model missed our pass mark against published processes (70% of each outcome right, and temperatures within 50 K, better than guessing their median and 75% in order). So did an earlier version, whose cases guided its changes. It ran at its own doses, on flat faces, and is fitted to no case, but wasn't built blind to any. Growth counted, self-limited or not, at any temperature that the paper tried, unless one foreign solid stayed favoured. The figures are rev-vdW-DF2's. Its new cases are too few for a pass. Of 6 processes that grew the metal, it grew it in 3, but all of those are just old cases with one more dose. In 6 that grew an oxide or a nitride, it grew no metal, but nothing else either. For 7 precursors, its temperatures of decomposition were a mean 219 K from the published ones (42% of the absolute temperature; +162 K with its sign), or 120 K (23%; +40 K) if their carbon can become graphite, against 85 K for guessing their median. Many of the published ones are only upper bounds, and one is disputed. On the old cases, which are no test of the changes, it grew the metal in 19 of the 24 that did (RPBE in 4, and rev-vdW-DF2 in 2 if every adsorbate crowds every other), and wrongly in 3 of the 11 that didn't. It was off by 78 K (16%; +58 K) in 18 lowest reported temperatures of growth, against 47 K for guessing, and by 267 K (50%; +255 K) in 8 of decomposition, or 126 K (24%; +37 K) with graphite, against 86 K. Temperatures outside 50 to 650 °C count as those ends, and without graphite 9 of the 15 precursors didn't decompose below 650 °C. Most of the processes that grew the metal burn the ligands of Ru, Rh or Ir, and none confirms the model's growth from a chloride, or of a silicide or an aluminide. The model also missed our pass mark on published processes for Co, Cu, Ni, Pt, W and four nitrides, with no silicide or aluminide among them. They were listed beforehand, but the model was then changed after runs on closely related cycles, and a few weren't calculated. In rev-vdW-DF2 it grew the metal in 13 of 15 that did (7 if every adsorbate crowds every other, and 4 in RPBE), though two of those were only a Cu precursor's own decomposition. The count stayed at 13 until more of nitrogen's steps were added, which made it 14, but that came after these results had been seen, so the gain is no test. It grew the metal in just 2 of 12 more that had been set aside as poorer tests. It grew a conducting nitride in 2 of 10 that did, and only from 450 °C. Of 28 that gave an oxide, another nitride or nothing, it wrongly grew the conductor in 11 (4 with that crowding), and nothing in 14. With O₂ or O₃ as the only co-reactant, all 12 processes of Co, Cu, Ni and W really gave oxides, but it gave the metal in 7. It was off by a mean 122 K (23% of the absolute temperature; +89 K with its sign) in 11 lowest reported temperatures of growth, most of all on the nitrides, against 79 K for guessing their median. In 11 temperatures of decomposition, many only bounds and none on Cu or Ni, it was off by 264 K (51%; +264 K), or 135 K (26%; +84 K) with graphite, against 66 K. Those figures count as 650 °C the 2 that didn't grow below that, and the 7 that didn't decompose (1 with graphite)."], "members": [{"member": "η₂-CuAl(001)", "note": "For this halide the functionals may err downhill. rev-vdW-DF2's enthalpy of 1/4 [CuI]4(g) → Cu(s) + 1/2 I2(g) at 25 °C is 0.16 eV, 62% under ωB97M-V's 0.42 (which uses the metal's measured sublimation), and optB88-vdW's is near it. So their growth, above all by the precursor alone, may be false or begin too cold. Any metal from the precursor by itself grows at this compound face's rates, though it would soon cover the face, so such growth may be false. In rev-vdW-DF2 CuI's dose is over 10,000 times its vapour pressure at 50 to 175 °C, so it would probably just condense there. The model doesn't let it, so any growth there may be false.", "rev-vdW-DF2": 348.0, "r²SCAN+rVV10": 398.0, "optB88-vdW": 373.0, "RPBE": 498.0}, {"member": "θ-CuAl₂(001)", "note": "For this halide the functionals may err downhill. rev-vdW-DF2's enthalpy of 1/4 [CuI]4(g) → Cu(s) + 1/2 I2(g) at 25 °C is 0.16 eV, 62% under ωB97M-V's 0.42 (which uses the metal's measured sublimation), and optB88-vdW's is near it. So their growth, above all by the precursor alone, may be false or begin too cold. Any metal from the precursor by itself grows at this compound face's rates, though it would soon cover the face, so such growth may be false. In rev-vdW-DF2 CuI's dose is over 10,000 times its vapour pressure at 50 to 175 °C, so it would probably just condense there. The model doesn't let it, so any growth there may be false. Near or below the simulated amounts of Cu* and I*, DFT's layers rebuild the face or react, so their saturation is unsure, and a real face may go on reacting.", "rev-vdW-DF2": 398.0, "r²SCAN+rVV10": 498.0, "optB88-vdW": 398.0, "RPBE": 498.0}, {"member": "θ-CuAl₂(101)", "note": "Perhaps lower in rev-vdW-DF2 and r²SCAN+rVV10. For this halide the functionals may err downhill. rev-vdW-DF2's enthalpy of 1/4 [CuI]4(g) → Cu(s) + 1/2 I2(g) at 25 °C is 0.16 eV, 62% under ωB97M-V's 0.42 (which uses the metal's measured sublimation), and optB88-vdW's is near it. So their growth, above all by the precursor alone, may be false or begin too cold. Any metal from the precursor by itself grows at this compound face's rates, though it would soon cover the face, so such growth may be false. In rev-vdW-DF2 CuI's dose is over 10,000 times its vapour pressure at 50 to 175 °C, so it would probably just condense there. The model doesn't let it, so any growth there may be false. Near or below the simulated amounts of Cu* and I*, DFT's layers rebuild the face or react, so their saturation is unsure, and a real face may go on reacting.", "rev-vdW-DF2": 323.0, "r²SCAN+rVV10": 323.0, "optB88-vdW": 348.0, "RPBE": 498.0}], "agreement": {"margin": 25.0, "all methods but RPBE": {"on_each_member's_sign": {"agree": 3, "disagree": 0}, "on_each_pair's_order": {"agree": 1, "disagree": 0, "too_close_to_tell": 2}}, "all methods": {"on_each_member's_sign": {"agree": 3, "disagree": 0}, "on_each_pair's_order": {"agree": 0, "disagree": 0, "too_close_to_tell": 3}}, "r²SCAN+rVV10 against rev-vdW-DF2": {"on_each_member's_sign": {"agree": 3, "disagree": 0}, "on_each_pair's_order": {"agree": 2, "disagree": 0, "too_close_to_tell": 1}, "mean_difference": 50.0, "mean_absolute_difference_as_percent_of_the_mean_size": 14.0, "mean_absolute_difference_in_changes_between_members_as_percent_of_their_mean_size": 133.3}, "optB88-vdW against rev-vdW-DF2": {"on_each_member's_sign": {"agree": 3, "disagree": 0}, "on_each_pair's_order": {"agree": 1, "disagree": 0, "too_close_to_tell": 2}, "mean_difference": 16.7, "mean_absolute_difference_as_percent_of_the_mean_size": 4.7, "mean_absolute_difference_in_changes_between_members_as_percent_of_their_mean_size": 33.3}, "RPBE against rev-vdW-DF2": {"on_each_member's_sign": {"agree": 3, "disagree": 0}, "on_each_pair's_order": {"agree": 0, "disagree": 0, "too_close_to_tell": 3}, "mean_difference": 142.0, "mean_absolute_difference_as_percent_of_the_mean_size": 39.8, "mean_absolute_difference_in_changes_between_members_as_percent_of_their_mean_size": 100.0}}}, {"quantity": "the width of the film's window of self-limited growth up to 400 °C, in K (25 for each temperature in it)", "methods_and_checks": ["Our own mean-field simulations of thermal ALD on one face of the film, every 25 °C from 50 to 650 °C, with rate constants from plane-wave DFT: rev-vdW-DF2's structures and vibrations, and each functional's single points. Doses are 10 Pa of the precursor for 2 s and 100 Pa of each co-reactant for 10 s. optB88-vdW is close kin to rev-vdW-DF2, and RPBE has no dispersion, which can give a molecule a false barrier to landing. The model has only the film's own surface and buries free carbon only where a quantity says so, so it can miss the decomposition that ends a real window. It assumes that by-products never return, so that an uphill cycle can run, that a dose of Si or B limits itself, and that just one layer of a compound film can react in a cycle, and mixes freely. It also assumes that H and a co-reactant's own species don't crowd the precursor's, though in DFT's layers they do. Many windows rest on that, so a note gives rev-vdW-DF2's value with shared crowding where it differs. Each cycle has its own list of steps, whose choice can change a carbon-bearing precursor's growth hundreds of times, and decide whether there is any. A full layer can jam, since a step's products need their whole size in it, which can give a false lack of growth. Growth can be very sensitive to those sizes: making one residue 7% smaller cut one cycle's a hundredfold, and giving fragments that differ only in H their own sizes, in place of one, moved some onsets by over 200 K, in several functionals alike. Growth counts as the film's where it's near its composition, the precursor doesn't go on depositing with its residues, and no one foreign solid stays favoured, with over one atom a nm² of its foreign elements on the face, through all the doses (in unlimited growth, the precursor's) of the last cycle, or of most of the last ones where they swing. One usually is after some dose, so a real film may be impure. Growth doesn't count as self-limited where a longer dose of the precursor, or of a co-reactant with Al or Zn, was found to raise the deposit steeply, to several layers. All four functionals put every checked deposition from a halide, a carbonyl or RuO4 too far uphill, by about half of its enthalpy's mean size, so a lack of growth, or etching, may be false even where they agree. This model missed our pass mark against published processes (70% of each outcome right, and temperatures within 50 K, better than guessing their median and 75% in order). So did an earlier version, whose cases guided its changes. It ran at its own doses, on flat faces, and is fitted to no case, but wasn't built blind to any. Growth counted, self-limited or not, at any temperature that the paper tried, unless one foreign solid stayed favoured. The figures are rev-vdW-DF2's. Its new cases are too few for a pass. Of 6 processes that grew the metal, it grew it in 3, but all of those are just old cases with one more dose. In 6 that grew an oxide or a nitride, it grew no metal, but nothing else either. For 7 precursors, its temperatures of decomposition were a mean 219 K from the published ones (42% of the absolute temperature; +162 K with its sign), or 120 K (23%; +40 K) if their carbon can become graphite, against 85 K for guessing their median. Many of the published ones are only upper bounds, and one is disputed. On the old cases, which are no test of the changes, it grew the metal in 19 of the 24 that did (RPBE in 4, and rev-vdW-DF2 in 2 if every adsorbate crowds every other), and wrongly in 3 of the 11 that didn't. It was off by 78 K (16%; +58 K) in 18 lowest reported temperatures of growth, against 47 K for guessing, and by 267 K (50%; +255 K) in 8 of decomposition, or 126 K (24%; +37 K) with graphite, against 86 K. Temperatures outside 50 to 650 °C count as those ends, and without graphite 9 of the 15 precursors didn't decompose below 650 °C. Most of the processes that grew the metal burn the ligands of Ru, Rh or Ir, and none confirms the model's growth from a chloride, or of a silicide or an aluminide. The model also missed our pass mark on published processes for Co, Cu, Ni, Pt, W and four nitrides, with no silicide or aluminide among them. They were listed beforehand, but the model was then changed after runs on closely related cycles, and a few weren't calculated. In rev-vdW-DF2 it grew the metal in 13 of 15 that did (7 if every adsorbate crowds every other, and 4 in RPBE), though two of those were only a Cu precursor's own decomposition. The count stayed at 13 until more of nitrogen's steps were added, which made it 14, but that came after these results had been seen, so the gain is no test. It grew the metal in just 2 of 12 more that had been set aside as poorer tests. It grew a conducting nitride in 2 of 10 that did, and only from 450 °C. Of 28 that gave an oxide, another nitride or nothing, it wrongly grew the conductor in 11 (4 with that crowding), and nothing in 14. With O₂ or O₃ as the only co-reactant, all 12 processes of Co, Cu, Ni and W really gave oxides, but it gave the metal in 7. It was off by a mean 122 K (23% of the absolute temperature; +89 K with its sign) in 11 lowest reported temperatures of growth, most of all on the nitrides, against 79 K for guessing their median. In 11 temperatures of decomposition, many only bounds and none on Cu or Ni, it was off by 264 K (51%; +264 K), or 135 K (26%; +84 K) with graphite, against 66 K. Those figures count as 650 °C the 2 that didn't grow below that, and the 7 that didn't decompose (1 with graphite)."], "members": [{"member": "η₂-CuAl(001)", "note": "For this halide the functionals may err downhill. rev-vdW-DF2's enthalpy of 1/4 [CuI]4(g) → Cu(s) + 1/2 I2(g) at 25 °C is 0.16 eV, 62% under ωB97M-V's 0.42 (which uses the metal's measured sublimation), and optB88-vdW's is near it. So their growth, above all by the precursor alone, may be false or begin too cold. Any metal from the precursor by itself grows at this compound face's rates, though it would soon cover the face, so such growth may be false. AlI3 leaves as fast as its vapour pressure in the model allows at 75 °C in optB88-vdW. That rate is an upper bound, and the pressure can be several powers of ten off, so any etching, onset or end of growth there is unsure. In rev-vdW-DF2 CuI's dose is over 10,000 times its vapour pressure at 50 to 175 °C, so it would probably just condense there. The model doesn't let it, so any growth there may be false. In rev-vdW-DF2 at 50 to 200 °C a dose converts or removes nearly all of the main solid in the one layer within reach, so with a deeper reach it might go on.", "rev-vdW-DF2": 0.0, "r²SCAN+rVV10": 0.0, "optB88-vdW": 0.0, "RPBE": 0.0}, {"member": "θ-CuAl₂(001)", "note": "For this halide the functionals may err downhill. rev-vdW-DF2's enthalpy of 1/4 [CuI]4(g) → Cu(s) + 1/2 I2(g) at 25 °C is 0.16 eV, 62% under ωB97M-V's 0.42 (which uses the metal's measured sublimation), and optB88-vdW's is near it. So their growth, above all by the precursor alone, may be false or begin too cold. Any metal from the precursor by itself grows at this compound face's rates, though it would soon cover the face, so such growth may be false. AlI3 leaves as fast as its vapour pressure in the model allows at 75 °C in optB88-vdW. That rate is an upper bound, and the pressure can be several powers of ten off, so any etching, onset or end of growth there is unsure. In rev-vdW-DF2 CuI's dose is over 10,000 times its vapour pressure at 50 to 175 °C, so it would probably just condense there. The model doesn't let it, so any growth there may be false. In rev-vdW-DF2 at 50 to 225 °C a dose converts or removes nearly all of the main solid in the one layer within reach, so with a deeper reach it might go on. Near or below the simulated amounts of Cu*, CH3*, CH* and I*, DFT's layers rebuild the face or react, so their saturation is unsure, and a real face may go on reacting.", "rev-vdW-DF2": 0.0, "r²SCAN+rVV10": 0.0, "optB88-vdW": 0.0, "RPBE": 0.0}, {"member": "θ-CuAl₂(101)", "note": "For this halide the functionals may err downhill. rev-vdW-DF2's enthalpy of 1/4 [CuI]4(g) → Cu(s) + 1/2 I2(g) at 25 °C is 0.16 eV, 62% under ωB97M-V's 0.42 (which uses the metal's measured sublimation), and optB88-vdW's is near it. So their growth, above all by the precursor alone, may be false or begin too cold. Any metal from the precursor by itself grows at this compound face's rates, though it would soon cover the face, so such growth may be false. AlI3 leaves as fast as its vapour pressure in the model allows at 50 °C in r²SCAN+rVV10; 75 °C in optB88-vdW. That rate is an upper bound, and the pressure can be several powers of ten off, so any etching, onset or end of growth there is unsure. In rev-vdW-DF2 CuI's dose is over 10,000 times its vapour pressure at 50 to 175 °C, so it would probably just condense there. The model doesn't let it, so any growth there may be false. In rev-vdW-DF2 at 50 to 175 °C a dose converts or removes nearly all of the main solid in the one layer within reach, so with a deeper reach it might go on. Near or below the simulated amounts of Cu* and I*, DFT's layers rebuild the face or react, so their saturation is unsure, and a real face may go on reacting.", "rev-vdW-DF2": 0.0, "r²SCAN+rVV10": 0.0, "optB88-vdW": 0.0, "RPBE": 0.0}], "agreement": {"margin": 25.0, "all methods but RPBE": {"on_each_member's_sign": {"agree": 0, "disagree": 0, "too_close_to_tell": 3}, "on_each_pair's_order": {"agree": 0, "disagree": 0, "too_close_to_tell": 3}}, "all methods": {"on_each_member's_sign": {"agree": 0, "disagree": 0, "too_close_to_tell": 3}, "on_each_pair's_order": {"agree": 0, "disagree": 0, "too_close_to_tell": 3}}, "r²SCAN+rVV10 against rev-vdW-DF2": {"on_each_member's_sign": {"agree": 0, "disagree": 0, "too_close_to_tell": 3}, "on_each_pair's_order": {"agree": 0, "disagree": 0, "too_close_to_tell": 3}, "mean_difference": 0.0, "mean_absolute_difference_as_percent_of_the_mean_size": null, "mean_absolute_difference_in_changes_between_members_as_percent_of_their_mean_size": null}, "optB88-vdW against rev-vdW-DF2": {"on_each_member's_sign": {"agree": 0, "disagree": 0, "too_close_to_tell": 3}, "on_each_pair's_order": {"agree": 0, "disagree": 0, "too_close_to_tell": 3}, "mean_difference": 0.0, "mean_absolute_difference_as_percent_of_the_mean_size": null, "mean_absolute_difference_in_changes_between_members_as_percent_of_their_mean_size": null}, "RPBE against rev-vdW-DF2": {"on_each_member's_sign": {"agree": 0, "disagree": 0, "too_close_to_tell": 3}, "on_each_pair's_order": {"agree": 0, "disagree": 0, "too_close_to_tell": 3}, "mean_difference": 0.0, "mean_absolute_difference_as_percent_of_the_mean_size": null, "mean_absolute_difference_in_changes_between_members_as_percent_of_their_mean_size": null}}}]}